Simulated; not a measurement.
{"step": "CH3O* → HCHO* + H*", "face": "Mo(111)", "method": "r²SCAN+rVV10 single points in two plane-wave PAW programs, our DFT code and VASP 6.6.1 (at 600 eV, mostly on its GW or hard potentials, with real-space projectors and from a rough start in RPBE), on a saddle and the minima on its two sides, as rev-vdW-DF2 made them from a learned potential's path. They share the slab of 84 atoms, the k-mesh and the smearing. Both values are without spin, so that they can be compared. rev-vdW-DF2 found no moment at the saddle, though r²SCAN may have a lower, magnetic state. The minima needn't be the lowest states of the reactants and products, and a star marks what is adsorbed. This tests the programs, and says nothing of the functional's own error.", "bonded": {"before": "O to 2 Mo", "top": "C to 1 Mo; H to 1 Mo; O to 2 Mo", "after": "C to 2 Mo; H to 3 Mo; O to 2 Mo"}, "top_above_the_minimum_before_it_eV": {"our DFT code": 0.674, "VASP": 0.67, "difference": "0.004 eV, 0.6% of their mean size"}, "top_above_the_minimum_after_it_eV": {"our DFT code": 0.774, "VASP": 0.774, "difference": "0.000 eV, 0.0% of their mean size"}, "run_times": ["r²SCAN+rVV10 single point on a slab in our DFT code, with a search for lower electronic states, 3 runs (89 atoms): 274 to 512 s each on 16 vCPUs (AMD EPYC, Intel Xeon)."]}